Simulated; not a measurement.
{"formula": "Fr2AlTe3O12", "space_group": "R-3m", "property": "orbital make-up of the electronic states", "method": {"name": "r²SCAN, with Löwdin's projections of the states", "program": "our DFT code", "known_error": "In our tests on 61 crystals, our DFT code and VASP agreed within 0.05 eV on a centre and 1 point on a share nine times in ten, but another choice of orbitals often changes a share by 10 to 60% of itself, and typically moves a centre by 0.1 eV, or by 0.3 for an early metal's d and 0.7 for a metal's p."}, "notes": ["Our DFT code projects the states on free atoms' orbitals, made orthogonal by Löwdin's method, and our own script averages over energy, so counts and shares are approximate.", "A shell's centre is the mean energy of the middle 80% of its filled states, over all its element's atoms, and its marks are the means around their 10% and 90% points. Its count includes its share of the bonds, so a formally empty shell has one too.", "What a shell has below the lowest energy that is counted, as in the 2s bands of N, O and F, is left out, so its count can be short.", "Energies are from the Fermi level, and states are counted down to −12 eV, or −17 for Te 5s. A shell may have gaps between its marks, so its centre is a mean and needn't be a level. Weight in a distant band can pull a mark far out, and the centre too.", "Densities of states are of both spins, and are converged to about 5%, except beside narrow peaks and in dips. Those at the Fermi level are averaged over about 0.1 eV, so beside a steep edge they take in its tail.", "The empty d shell of Fr isn't projected on, though those of Ca, Sr and Ba are. So the other atoms' figures take in part of that weight, and can read up to about a fifth higher than they would beside one of those three.", "The rest of the states lies in shells that aren't named, such as most elements' outer s, or in no orbital, as between the atoms. Most metals' empty p shells aren't projected on, so their neighbours' counts and shares take in part of that weight.", "These states are calculated without spin–orbit coupling, which would split Te 5p.", "The remaining notes are on the crystal's structure and ground state.", "Nearly all the compounds of Fr from which the hull is built are copies of like elements' compounds, so a missing competing phase is likelier than usual.", "Without a U, r²SCAN can turn an insulating oxide or halide with moments into a metal.", "r²SCAN can give a metal moments that are too large, or that the real one lacks, and can choose the wrong order."], "values": {"filled_shells": {"Al 3p": {"electrons_per_atom": 0.7, "centre_eV": -4.34, "lower_mark_eV": -8.1, "upper_mark_eV": -2.1}, "Te 5s": {"electrons_per_atom": 0.7, "centre_eV": -9.94, "lower_mark_eV": -11.1, "upper_mark_eV": -6.3}, "Te 5p": {"electrons_per_atom": 1.3, "centre_eV": -5.77, "lower_mark_eV": -8.4, "upper_mark_eV": -3.2}, "O 2p": {"electrons_per_atom": 5.0, "centre_eV": -2.43, "lower_mark_eV": -6.4, "upper_mark_eV": -0.5}}, "states_at_the_fermi_level_per_eV_per_atom": 0.3, "mean_states_per_eV_per_atom_in_ranges_from_the_fermi_level": {"−1.5 to 0 eV": 0.91, "−0.3 to 0 eV": 0.36, "0 to 0.3 eV": 0.18, "0 to 1.5 eV": 0.037}, "shares_at_the_fermi_level_percent": {"O 2p": 97, "Te 5p": 1, "the rest": 2}, "states_at_the_fermi_level_per_eV_per_atom_of_its_element": {"Al 3p": 0.011, "Te 5s": 0.001, "Te 5p": 0.011, "O 2p": 0.44}}, "structure": {"cell": {"a": 7.24, "c": 17.149}, "sites": [["Fr", "6c", 0, 0, 0.3714], ["Al", "3a", 0, 0, 0], ["Te", "9d", 0.5, 0, 0.5], ["O", "18h", 0.1262, 0.8738, 0.9384], ["O", "18h", 0.1298, 0.8702, 0.1929]], "relaxed_in": "r²SCAN", "starting_structure": "a guess, made by putting other elements into another crystal's structure, with its cell estimated from like compounds, by learned potentials and a fit to DFT's volumes"}, "ground_state": {"method": "r²SCAN", "program": "our DFT code", "energy_above_hull_meV_per_atom": 16, "magnetic_order": "ferromagnetic"}, "notes_on_the_results": {"notes": ["Within 1.5 eV of the Fermi level the density of states, per eV and atom and averaged over about 0.1 eV, is highest (1.23) at −0.60 eV. It stays above half of that from −2.58 to −0.28 eV, which reaches beyond those 1.5 eV. Within 1.5 eV of the Fermi level it is lowest (0.000) at +1.05 eV.", "The remaining notes are on the crystal's structure and ground state.", "The ground state's Fermi level lies about 0.2 eV below a gap of about 1.7 eV, with 1 hole between them for every 18 atoms."]}, "run_times": {"this_property": ["Our DFT code, r²SCAN single point with density of states (18 atoms, 6×6×6 k-mesh, 11×11×11 k-mesh for the density of states, spin-polarised): 35 s on 16 vCPUs (AMD EPYC)."]}}